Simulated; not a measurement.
{"series": "Ordered monolayers: R = ethyl; bare Ni(111); 3.85 molecules per nm²", "what_changes": "the head", "about": "These values are gathered from the members' own records, and the series may have further members that aren't given here. A pair of members is compared in the methods that have both. The methods disagree on it if two put it in opposite orders, each by more than any stated margin, and it's otherwise too close to tell if one is within that margin. Signs are counted likewise. A percentage is null where the mean size is within the margin. Agreement between methods doesn't show that they're right.", "quantities": [{"quantity": "the energy of the equation, per molecule, in eV", "methods_and_checks": ["Plane-wave PAW DFT in VASP 6.6.1, at 0 K with no vibrations. rev-vdW-DF2 relaxed the structures, and r²SCAN+rVV10, optB88-vdW and BEEF-vdW are single points on those. These calculations missed our marks against measured monolayers, as their changes of work function are off by 69 to 87%, mostly too negative, and their energies are unchecked. A second, harder search of 55 random layers found a packing over 0.1 eV lower for 3 of them, by up to 0.3 eV (16%). It moved their changes of work function, which depend strongly on the packing, by about 0.14 eV (12%) on average, and by up to 1.6 eV."], "members": [{"member": "R–COOH → RCOO* + ½ H₂", "rev-vdW-DF2": -0.97, "r²SCAN+rVV10": -1.3, "optB88-vdW": -1.13, "BEEF-vdW": -0.67}, {"member": "R–PO(OH)₂ → RPO₃H* + ½ H₂", "rev-vdW-DF2": -1.52, "r²SCAN+rVV10": -1.95, "optB88-vdW": -1.7, "BEEF-vdW": -1.03}, {"member": "R–SH → RS* + ½ H₂", "rev-vdW-DF2": -1.76, "r²SCAN+rVV10": -1.91, "optB88-vdW": -1.73, "BEEF-vdW": -1.25}], "agreement": {"margin": 0.1, "all methods": {"on_each_member's_sign": {"agree": 3, "disagree": 0}, "on_each_pair's_order": {"agree": 2, "disagree": 0, "too_close_to_tell": 1}}, "r²SCAN+rVV10 against rev-vdW-DF2": {"on_each_member's_sign": {"agree": 3, "disagree": 0}, "on_each_pair's_order": {"agree": 2, "disagree": 0, "too_close_to_tell": 1}, "mean_difference": -0.303, "mean_absolute_difference_as_percent_of_the_mean_size": 21.4, "mean_absolute_difference_in_changes_between_members_as_percent_of_their_mean_size": 35.4}, "optB88-vdW against rev-vdW-DF2": {"on_each_member's_sign": {"agree": 3, "disagree": 0}, "on_each_pair's_order": {"agree": 2, "disagree": 0, "too_close_to_tell": 1}, "mean_difference": -0.103, "mean_absolute_difference_as_percent_of_the_mean_size": 8.7, "mean_absolute_difference_in_changes_between_members_as_percent_of_their_mean_size": 26.6}, "BEEF-vdW against rev-vdW-DF2": {"on_each_member's_sign": {"agree": 3, "disagree": 0}, "on_each_pair's_order": {"agree": 3, "disagree": 0}, "mean_difference": 0.433, "mean_absolute_difference_as_percent_of_the_mean_size": 30.6, "mean_absolute_difference_in_changes_between_members_as_percent_of_their_mean_size": 26.6}}}, {"quantity": "the change of work function, in eV", "methods_and_checks": ["Plane-wave PAW DFT in VASP 6.6.1, at 0 K with no vibrations. rev-vdW-DF2 relaxed the structures, and r²SCAN+rVV10, optB88-vdW and BEEF-vdW are single points on those. These calculations missed our marks against measured monolayers, as their changes of work function are off by 69 to 87%, mostly too negative, and their energies are unchecked. A second, harder search of 55 random layers found a packing over 0.1 eV lower for 3 of them, by up to 0.3 eV (16%). It moved their changes of work function, which depend strongly on the packing, by about 0.14 eV (12%) on average, and by up to 1.6 eV."], "members": [{"member": "R–COOH → RCOO* + ½ H₂", "rev-vdW-DF2": -1.4, "r²SCAN+rVV10": -1.3, "optB88-vdW": -1.36, "BEEF-vdW": -1.22}, {"member": "R–PO(OH)₂ → RPO₃H* + ½ H₂", "rev-vdW-DF2": -1.15, "r²SCAN+rVV10": -1.07, "optB88-vdW": -1.1, "BEEF-vdW": -0.98}, {"member": "R–SH → RS* + ½ H₂", "rev-vdW-DF2": -1.95, "r²SCAN+rVV10": -1.91, "optB88-vdW": -1.91, "BEEF-vdW": -1.75}], "agreement": {"margin": 0.3, "all methods": {"on_each_member's_sign": {"agree": 3, "disagree": 0}, "on_each_pair's_order": {"agree": 2, "disagree": 0, "too_close_to_tell": 1}}, "r²SCAN+rVV10 against rev-vdW-DF2": {"on_each_member's_sign": {"agree": 3, "disagree": 0}, "on_each_pair's_order": {"agree": 2, "disagree": 0, "too_close_to_tell": 1}, "mean_difference": 0.0733, "mean_absolute_difference_as_percent_of_the_mean_size": 4.9, "mean_absolute_difference_in_changes_between_members_as_percent_of_their_mean_size": 7.5}, "optB88-vdW against rev-vdW-DF2": {"on_each_member's_sign": {"agree": 3, "disagree": 0}, "on_each_pair's_order": {"agree": 2, "disagree": 0, "too_close_to_tell": 1}, "mean_difference": 0.0433, "mean_absolute_difference_as_percent_of_the_mean_size": 2.9, "mean_absolute_difference_in_changes_between_members_as_percent_of_their_mean_size": 1.3}, "BEEF-vdW against rev-vdW-DF2": {"on_each_member's_sign": {"agree": 3, "disagree": 0}, "on_each_pair's_order": {"agree": 2, "disagree": 0, "too_close_to_tell": 1}, "mean_difference": 0.183, "mean_absolute_difference_as_percent_of_the_mean_size": 12.2, "mean_absolute_difference_in_changes_between_members_as_percent_of_their_mean_size": 3.8}}}]}